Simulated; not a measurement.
{"property": "cleavage", "host": "CdTe", "host_structure": "zinc-blende", "plane": "(1 0 0)", "series": ["The cleavage of zinc-blende CdTe", "The cleavage of zinc-blende crystals on (1 0 0)"], "definition": "The work of separation is the energy to part the crystal at a cut, per unit area, and so is the sum of the two new faces' energies. The rigid one moves the two sides apart with no atom relaxed, and the traction is its slope with the opening. The cut is the one with the lowest relaxed work that was found in the plane's own cell, and the lowest work also counts any wider cell that was searched. Griffith's toughness is the stress intensity at which a sharp mode-I crack on this plane releases the lowest work, by anisotropic elasticity in plane strain. It is given as a range over the directions of the crack's front. It leaves out lattice trapping and plastic flow, so a ductile metal's real toughness is far higher. The z axis is the plane's normal, so a slab's upper face is (1 0 0).", "method": "r²SCAN in VASP 6.6.1 (a patched build), on 12 atoms that are 19.7 Å thick, in a cell of 4.63 × 4.63 Å, with about 12.5 Å of vacuum once they're apart. The learned potential PET-MAD ranked 1 cut of the plane's own cell, and searched the lowest for other forms, in 58 relaxations from shakes and bursts of heat. It searched 3 doubled cells and the 2×2 one likewise, for reconstructions and stepped cuts, in 6298 more. r²SCAN then relaxed the starts that are listed, and every value and structure here is DFT's. No atom was added or removed, and a reconstruction of a longer period would be missed. Proposed forms in which a layer peels off were left out, since in a metastable crystal they begin another phase. So were clean faces on which the search's heat or hard shakes had put an atom on another element's site, or sunk one metal below another, which takes diffusion. The slab's middle, with 4 of its atoms, was held as in the crystal. The rest was relaxed on 25 k-points, and the energy is on 64 k-points, with Gaussian smearing of 0.1 eV and, where its faces differ, a dipole correction. A relaxation had that only if the slab has a gap and its two vacuum levels differ by over 1 eV. The closed cell has the same points in the plane, and its cut was opened by lengthening its third vector, with fewer points along that as it opens. All values are from plane waves to 600 eV and the PAW datasets Cd_GW and Te (but Te_GW in HSE06). Stresses were corrected for the basis's Pulay stress. Moments, parallel on each face, were tried on the atoms that lose bonds, in the rigid cut and in any low slab with a gap under 0.6 eV. A magnetic state is given if it's over 4 meV lower, so where moments are just setting in, a traction can be too high by a few per cent of the peak. PBEsol and r²SCAN+rVV10 repeated the key energies, and the traction at r²SCAN's peak, as single points on its structures, strained to their own lattices, but for r²SCAN+rVV10, which is on r²SCAN's. HSE06 repeated the relaxed work on the unstrained structures and 16 k-points, with r²SCAN's change to the finer mesh added. The other functionals had the starting moments of r²SCAN's magnetic states, and tried no others. Bader's charges are from critic2. Neighbours are listed out to 3.46 Å, or to 1.22 times the nearest one's distance if that is more, and gaps are those on the k-mesh. There is no spin–orbit coupling, zero-point motion or temperature.", "known_errors": "On the cases calculated so far, the main method missed its check against published measurements, most of them taken from abstracts or at second hand: Griffith's toughness was off by 31% (0.18 MPa√m) at the median of 37 measured planes of brittle crystals, and too low in 25, and the order was right in 92% of the pairs whose measurements differ by over 30%. The plane of lowest toughness was one that is seen to cleave most readily in 36 of 47 crystals. In a sample of planes, a finer k-mesh or a thicker slab moved the work by under 1%, but by 3% where a face reconstructs deeply. Single points in a second code, our DFT code, on the same structures gave most works within 2%, and all within about 4%. With dispersion a slab still attracts its images: twice the vacuum raised such functionals' works by up to 0.013 J/m², which is 3% of a layered crystal's. A harder search of the wider cells was then added wherever a wider form competes, except in metallic elements, but such a plane may have a still lower one. The traction is that of the cut of the lowest rigid work, and on the learned potential another cut's peak is over 10% lower in 4% of planes.", "doubts": ["Some of these results are doubtful; see the notes after them."], "rigid_work_of_separation_J_per_m2": {"r2SCAN": 2.28, "PBEsol": 2.29, "r2SCAN+rVV10": 2.48}, "relaxed_work_of_separation_J_per_m2": {"r2SCAN": 2.07, "PBEsol": 1.925, "r2SCAN+rVV10": 2.24, "HSE06": 2.11}, "relaxed_work_of_separation_in_a_wider_cell_J_per_m2": {"r2SCAN": 0.707, "PBEsol": 0.705, "r2SCAN+rVV10": 0.885, "HSE06": 0.651}, "agreement_on_the_lowest_work": "The methods span 0.234 J/m², or 32% of their mean size.", "peak_traction_GPa": {"r2SCAN": 12.3, "PBEsol": 12.1, "r2SCAN+rVV10": 12.8}, "agreement_on_the_traction": "The methods span 0.7 GPa, or 6% of their mean size.", "opening_at_the_peak_r2SCAN_ang": 1.05, "Griffith_toughness_r2SCAN_MPa_sqrt_m": [0.167, 0.174], "stiffness_along_the_normal_r2SCAN_GPa": 52, "cut": {"bonds_broken_in_the_cell": "2 Cd–Te of 2.84 Å", "outermost_atoms": "1 Te on the upper face and 1 Cd on the lower", "gap_between_its_atomic_planes_ang": 1.64, "bonds_broken_per_nm2": 9.3, "rigid_work_per_broken_bond_r2SCAN_eV": 1.52}, "perfect_crystal_r2SCAN": {"space_group": "F-43m (216)", "conventional_cell_to_which_the_indices_refer": {"a_ang": 6.554}, "gap_eV": 1.16, "atoms": [{"element": "Cd", "neighbours_ang": "4 Te at 2.838", "bader_charge_e": 0.6}, {"element": "Te", "neighbours_ang": "4 Cd at 2.838", "bader_charge_e": -0.6}]}, "rigid_opening_r2SCAN": {"columns": ["opening_ang", "energy_J_per_m2", "traction_GPa", "gap_eV", "largest_moment_muB"], "rows": ["0 | 0.0 | 0.0 | 1.16 | –", "0.15 | 0.028 | 3.62 | 1.1 | –", "0.3 | 0.105 | 6.6 | 1.0 | –", "0.45 | 0.223 | 8.94 | 0.86 | –", "0.6 | 0.37 | 10.6 | 0.67 | –", "0.8 | 0.598 | 12.0 | 0.39 | –", "1.0 | 0.844 | 12.3 | 0.0 | –", "1.05 | 0.906 | 12.3 | 0.0 | –", "1.4 | 1.325 | 11.2 | 0.0 | –", "1.9 | 1.776 | 6.57 | 0.0 | 0.21", "2.6 | 2.07 | 2.44 | 0.0 | 0.35", "3.6 | 2.202 | 0.59 | 0.0 | 0.41", "apart | 2.275 | – | 0.0 | 0.45"]}, "starts_on_the_coarser_mesh_r2SCAN": [{"start": "the rigid cut", "work_J_per_m2": 2.39}, {"start": "the potential's lowest", "work_J_per_m2": 2.12}, {"start": "a trial of moments", "work_J_per_m2": 2.27}, {"start": "a trial of moments", "work_J_per_m2": 2.08}, {"start": "a trial of moments on every atom", "work_J_per_m2": 2.07, "ended": "as the one given"}, {"start": "a shake of the best", "work_J_per_m2": 2.07}, {"start": "the potential's lowest", "cells": 2, "cut": "another, which is stepped", "work_J_per_m2": 0.71, "ended": "as the one given"}, {"start": "the potential's lowest", "cells": 2, "cut": "another, which is stepped", "work_J_per_m2": 0.87}, {"start": "the potential's lowest", "cells": 2, "work_J_per_m2": 1.15}, {"start": "a shake of the best", "cells": 2, "cut": "another, which is stepped", "work_J_per_m2": 0.71}], "relaxed_slab_r2SCAN": {"slab_gap_eV": 0.0, "work_function_eV": {"upper_face": 6.03, "lower_face": 4.06}, "moment_muB_per_cell": 0.88, "outermost_atoms_of_the_upper_face": [{"element": "Te", "depth_ang": 0.0, "moved_outwards_ang": 0.03, "moved_sideways_ang": 0.0, "neighbours_ang": "2 Cd at 2.813", "bader_charge_e": -0.31, "moment_muB": 0.43}, {"element": "Cd", "depth_ang": 1.59, "moved_outwards_ang": 0.07, "moved_sideways_ang": 0.0, "neighbours_ang": "2 Te at 2.813, 2 Te at 2.879", "bader_charge_e": 0.57, "moment_muB": -0.01}], "outermost_atoms_of_the_lower_face": [{"element": "Cd", "depth_ang": 0.0, "moved_outwards_ang": -1.18, "moved_sideways_ang": 1.86, "neighbours_ang": "2 Te at 2.999, 2 Cd at 3.134, 2 Te at 3.588", "bader_charge_e": 0.37, "moment_muB": 0.0}, {"element": "Te", "depth_ang": 0.14, "moved_outwards_ang": 0.32, "moved_sideways_ang": 0.03, "neighbours_ang": "1 Cd at 2.935, 2 Cd at 2.999, 1 Cd at 3.068", "bader_charge_e": -0.6, "moment_muB": 0.0}, {"element": "Cd", "depth_ang": 2.05, "moved_outwards_ang": 0.05, "moved_sideways_ang": 0.05, "neighbours_ang": "2 Te at 2.837, 1 Te at 2.935, 1 Te at 3.068, 2 Cd at 3.134", "bader_charge_e": 0.55, "moment_muB": 0.0}], "structure": {"cell_ang": [[4.634, 0.0, 0.0], [0.0, 4.634, 0.0], [0.0, 0.0, 30.5]], "atoms_ang": ["Cd 2.317 4.181 7.426", "Te 0.000 2.283 7.569", "Cd 4.634 4.686 9.476", "Te 2.317 4.634 11.112", "Cd 6.951 6.951 12.804", "Te 4.634 6.951 14.442", "Cd 9.268 9.268 16.080", "Te 6.951 9.268 17.719", "Cd 11.585 11.585 19.416", "Te 9.268 11.588 20.994", "Cd 13.902 13.906 22.704", "Te 11.585 13.898 24.298"]}}, "slab_in_the_wider_cell_r2SCAN": {"cell": "6.55 × 6.55 Å", "sort": "a stepped cut, which shares the atoms otherwise between the sides", "slab_gap_eV": 1.65, "ionisation_energy_of_the_highest_filled_level_which_may_be_a_surface_state_eV": 5.43, "outermost_atoms_of_either_face": [{"element": "Cd", "depth_ang": 0.0, "neighbours_ang": "2 Te at 2.636", "bader_charge_e": 0.48}, {"element": "Te", "depth_ang": 0.08, "neighbours_ang": "1 Cd at 2.636, 2 Cd at 2.881", "bader_charge_e": -0.5}, {"element": "Cd", "depth_ang": 1.76, "neighbours_ang": "2 Te at 2.852, 2 Te at 2.881", "bader_charge_e": 0.57}], "structure": {"cell_ang": [[4.634, -4.634, 0.0], [4.634, 4.634, 0.0], [0.0, 0.0, 32.2]], "atoms_ang": ["Cd -2.317 -2.317 7.737", "Cd 0.000 -4.634 9.501", "Te -4.952 -2.317 7.818", "Te 0.318 -2.317 7.818", "Cd -4.634 -4.634 9.501", "Cd -2.317 -6.951 12.786", "Te -6.951 -4.658 11.163", "Te -2.317 -4.610 11.163", "Cd -6.951 -6.951 12.816", "Cd -4.634 -9.268 16.080", "Te -9.268 -6.951 14.442", "Te -4.634 -6.951 14.442", "Cd -9.268 -9.268 16.080", "Cd -6.951 -11.585 19.344", "Te -11.585 -9.268 17.718", "Te -6.951 -9.268 17.718", "Cd -11.585 -11.585 19.374", "Cd -9.268 -13.902 22.659", "Te -13.926 -11.585 20.997", "Te -9.244 -11.585 20.997", "Cd -13.902 -13.902 22.659", "Cd -11.585 -16.219 24.423", "Te -16.219 -14.220 24.342", "Te -11.585 -13.584 24.342"]}}, "notes_on_the_results": {"doubts": ["From either of two starts, a single point for PBEsol's value kept under half the moments of the state that it repeats, so it may be another magnetic state's.", "The narrow slab relaxed without the dipole correction, though its faces' levels differ by 2.0 eV. With it its ions would move a little, and those levels with them.", "Even in the plane's own cell, the clean faces are a reconstruction that the search found, and which may need heat to form. Relaxed as they were cut, their work without spin is 0.27 J/m², or 13%, higher.", "The cut's two faces differ, and charge or a field can pass between them through so thin a slab. The work may then depend on its thickness. The rigid cut has no gap, as is usual for a polar cut, whose work may be much lower with a stepped cut in a larger cell than was searched."]}, "run_times": ["r²SCAN relaxation of the crystal, in VASP (2 atoms): 207 s on 16 vCPUs (AMD EPYC).", "a search of cuts and their faces on the learned potential PET-MAD (12 atoms): 113 s on 16 vCPUs (AMD EPYC).", "r²SCAN relaxation of a slab, in VASP, 11 runs (12 to 24 atoms): 418 to 6,360 s each on 16 vCPUs (AMD EPYC, Intel Xeon).", "r²SCAN relaxation of a slab, from a shake, in VASP, 2 runs (12 to 24 atoms): 828 to 1,633 s each on 16 vCPUs (AMD EPYC, Intel Xeon).", "r²SCAN single point of the closed cell, in VASP, 2 runs (12 atoms): 47 to 208 s each on 16 vCPUs (AMD EPYC).", "r²SCAN single point of a slab, in VASP, 7 runs (12 to 24 atoms): 273 to 4,481 s each on 16 vCPUs (AMD EPYC, Intel Xeon).", "r²SCAN single point of a partly opened cut, in VASP, 11 runs (12 atoms): 351 to 1,745 s each on 16 vCPUs (AMD EPYC, Intel Xeon).", "PBEsol relaxation of the crystal, in VASP (2 atoms): 34 s on 16 vCPUs (AMD EPYC).", "PBEsol single point of the closed cell, in VASP (12 atoms): 122 s on 16 vCPUs (AMD EPYC).", "PBEsol single point of a slab, in VASP, 7 runs (12 to 24 atoms): 578 to 2,769 s each on 16 vCPUs (AMD EPYC, Intel Xeon).", "PBEsol single point of a partly opened cut, in VASP (12 atoms): 199 s on 16 vCPUs (AMD EPYC).", "r²SCAN+rVV10 single point of the closed cell, in VASP (12 atoms): 182 s on 16 vCPUs (AMD EPYC).", "r²SCAN+rVV10 single point of a slab, in VASP, 5 runs (12 to 24 atoms): 1,246 to 4,230 s each on 16 vCPUs (AMD EPYC, Intel Xeon).", "r²SCAN+rVV10 single point of a partly opened cut, in VASP (12 atoms): 282 s on 16 vCPUs (AMD EPYC).", "HSE06 single point of the closed cell, in VASP (12 atoms): 428 s on 32 vCPUs (Intel Xeon).", "HSE06 single point of a slab, in VASP, 3 runs (12 to 24 atoms): 1,488 to 8,554 s each on 32 vCPUs (AMD EPYC, Intel Xeon).", "a search of faces in a wider cell on the learned potential PET-MAD, 8 runs (24 to 48 atoms): 555 to 6,809 s each on 16 vCPUs (AMD EPYC, Intel Xeon).", "a single point, in VASP, with no result as it passed its time limit: 36,004 s on 32 vCPUs (AMD EPYC).", "r²SCAN phonons and stiffness of the unstrained crystal, in VASP (32 atoms): 2,375 s on 32 vCPUs (AMD EPYC)."]}